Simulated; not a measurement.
{"title": "A surface atom takes a neighbour's end group (the surface: Si(100)-(2×1), with one Cl on each dimer atom; the site: 1; the atom's end groups: Cl₃; the atom's bonds to the solid: 1; the earlier steps: 2 × Cl₂; the reacting element: Sn; the group that moves: Cl)", "sort": "a surface atom takes a neighbour's end group", "series": [{"series": "A surface atom takes a neighbour's end group (the surface: Si(100)-(2×1), with one Cl on each dimer atom; the site: 1; the atom's end groups: Cl₃; the atom's bonds to the solid: 1; the earlier steps: 2 × Cl₂; the group that moves: Cl)", "what_changes": "the reacting element", "here": "Sn"}, {"series": "A surface atom takes a neighbour's end group (the surface: Si(100)-(2×1), with one X on each dimer atom; the site: 1; the atom's end groups: X₃; the atom's bonds to the solid: 1; the earlier steps: 2 × X₂; the reacting element: Sn; the group that moves: X)", "what_changes": "the halogen X", "here": "Cl"}], "method": "The structures were to be converged with r²SCAN+rVV10 on a slab, in VASP 6.6.1, after any search for them with a learned potential.", "no_result": "The step wasn't searched, since the product of the earlier step (*Si)₂SnCl₂ + Cl₂(g) → (*Si)SnCl₃ + *SiCl rearranged as it relaxed. ", "run_times": ["r²SCAN+rVV10 relaxation in VASP, with the learned potential PET-MAD choosing the steps, 2 runs (80 atoms): 645 to 1,902 s each on 16 vCPUs (AMD EPYC).", "r²SCAN+rVV10 single point in VASP, after a rough start in RPBE, 9 runs (80 to 84 atoms): 290 to 1,840 s each on 32 vCPUs (AMD EPYC, Intel Xeon).", "search for the lowest product with the learned potential PET-MAD and D3(BJ), 3 runs (82 to 84 atoms): 165 to 273 s each on 16 vCPUs (AMD EPYC, Intel Xeon).", "r²SCAN+rVV10 relaxation of a molecule in VASP, with the learned potential PET-MAD choosing the steps (2 atoms): 92 s on 8 vCPUs (AMD EPYC).", "r²SCAN+rVV10 single point of a molecule in VASP, after a rough start in RPBE (2 atoms): 130 s on 8 vCPUs (AMD EPYC).", "r²SCAN+rVV10 relaxation in VASP, with the learned potential PET-MAD choosing the steps, 7 runs (82 to 84 atoms): 230 to 1,062 s each on 32 vCPUs (AMD EPYC, Intel Xeon)."]}